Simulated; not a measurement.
{"property": "how strain changes a point defect's energies", "host": "wurtzite GaN", "formula": "GaN", "defect": "Sn on a site of Ga paired with an interstitial F", "symbol": "Sn_Ga–F_i", "method": "Plane-wave PAW DFT, in a supercell of 300 sites with one k-point at Γ, Gaussian smearing of 0.01 eV and no symmetry, at 0 K and without vibrations, dispersion or spin–orbit coupling. Each charge starts from its own lowest site, structure and spin, which a search of many sites, rebonded shapes and random moves had found in r²SCAN and HSE06, without strain and with an older build. HSE06 relaxed the atoms to 0.005 eV/Å without strain, and to 0.01 at each strain of the series. DD-r²SCAN and r²SCAN each moved the atoms again, without strain. Each method has its own lattice and elastic constants, and its cutoff's middle is 510 eV in HSE06, 570 eV in DD-r²SCAN and 570 eV in r²SCAN. DD-r²SCAN is a dielectric-dependent global hybrid on r²SCAN, whose 18.4% of exact exchange is the inverse of r²SCAN's optical permittivity. G₀W₀ gives only the slope of the host's gap, on r²SCAN's orbitals and lattice and among 6×6×2 k-points, and warned that its gap or screening isn't converged. Each relaxed cell was searched for lower electronic states, with an open shell's net spin held. A strained one starts from the unstrained structure and magnetic order, so another form may come lower under strain. Dipoles come from the stress less the perfect supercell's, averaged over the defect's own symmetry. Charged formation energies have Kumagai and Oba's correction, with r²SCAN's static permittivity and its slope in the strain. Their dipoles take the band edge's own slope, in place of the program's estimated offset.", "known_error": "Against measurements, and as a share of their mean size, HSE06 missed the volumes of 12 dopants in Si, Ge, GaAs and diamond by 20% on average, the pressure shifts of 16 levels in Si, Ge, GaAs and InP by 19%, and the traceless dipoles of 6 defects in Si and diamond by 26%, with every clear sign right. Most of those levels' shifts are largely the band's own. No other host was checked, and so no oxide or nitride.", "definitions": "Strain and stress are positive in tension. The conventional cell's a lies along x and its b in the plane of x and y, and tensors are listed as xx, yy, zz, yz, xz and xy. The elastic dipole is minus the formation energy's slope in the strain, with the atoms' chemical potentials fixed. The relaxation volume is that energy's slope in the pressure, where 1 Å³ is 6.24 meV/GPa. It's the crystal's change of volume at a fixed number of sites. An atom's listed neighbours are only its nearest, and may leave out bonds that are over about a tenth longer. A charged defect's values depend on where its electrons go, and have the Fermi level tied to the valence band's top unless they name the conduction band. Where a strain splits either edge, dipoles and slopes take its mean, while the series takes the highest valence state and the lowest conduction one. Under biaxial strain the crystal is a film on the named plane with a free face, and under uniaxial stress a bar along the named direction with free sides, both by linear elasticity. Slopes are for the printed orientation under each equivalent plane or direction. The series takes at each sign the one that lowers the energy most, as if the defect could turn. Each charge is oriented and turned by itself, so the difference of two charges' printed slopes needn't be a level's. The values hold only for the printed form and its copies under the host's symmetry. Any form on an unlike site or along an unlike bond (basal instead of along c, or the reverse) wasn't strained, though it can lie close in energy and have slopes of the other sign.", "notes": [], "host_crystal": {"space_group": "P6_3mc", "a_b_c_Å": {"HSE06": [3.185, 3.185, 5.178], "DD-r²SCAN": [3.171, 3.171, 5.157], "r²SCAN": [3.184, 3.184, 5.184]}, "volume_per_atom_Å3": {"HSE06": 11.37, "DD-r²SCAN": 11.23, "r²SCAN": 11.38}, "bulk_modulus_GPa": {"HSE06": 199, "DD-r²SCAN": 209, "r²SCAN": 196}, "elastic_constants_in_HSE06_GPa": {"C11": 368, "C12": 134, "C13": 96, "C33": 402, "C44": 101, "C66": 117}, "band_gap_eV": {"HSE06": 3.22, "DD-r²SCAN": 3.81, "r²SCAN": 2.37}, "gap_under_pressure_meV_per_GPa": {"HSE06": 38.6, "DD-r²SCAN": 37.6, "r²SCAN": 35.7, "G₀W₀": 46.2}, "dipole_to_add_per_unit_charge_for_the_conduction_band_in_HSE06_eV": [5.9, 5.9, 11.2, 0.0, 0.0, 0.0]}, "states": [{"charge": 1, "net_spin_μB": 1, "structure_in_HSE06": {"point_group_within_0.04_Å": "1", "in_words": "One F lies between the sites, with 1 Ga at 1.90 Å, 1 N at 2.17 Å and 1 Sn at 2.23 Å. One Sn has 4 N at 2.05 to 2.07 Å and 1 F at 2.23 Å, and lies on a site of Ga, which in the perfect crystal has 4 neighbours at a mean 1.95 Å. The host's other largest moves are N by 0.57 Å and Ga by 0.48 Å. The largest moments, in μB, are 0.71 on N.", "nearest_atoms_Å": ["F 0.77 0.68 0.44", "Sn -0.77 -0.68 -0.44", "Ga 0.85 1.99 -0.93", "N 0.89 -1.68 -1.12", "N -2.43 -1.69 -1.11", "N -0.88 1.19 -1.29", "N -0.83 -0.77 1.63", "N 0.83 2.11 2.06"]}, "Bader_charges_and_volumes_in_HSE06": "F -0.83 e and 9.1 Å³; Sn +2.16 e and 12.0 Å³; the perfect host's Ga +1.69 e and 9.1 Å³; the perfect host's N -1.69 e and 13.7 Å³", "elastic_dipole_eV": {"HSE06": [20.2, 18.0, 25.4, -1.0, 0.0, 0.1], "DD-r²SCAN": [21.1, 18.8, 26.2, -1.1, 0.1, 0.1], "r²SCAN": [20.8, 18.7, 25.3, -1.1, 0.1, 0.1]}, "relaxation_volume_Å3": {"HSE06": 17.1, "DD-r²SCAN": 16.9, "r²SCAN": 17.6}, "relaxation_volume_with_the_Fermi_level_at_the_conduction_band_Å3": {"HSE06": 23.3, "DD-r²SCAN": 22.9, "r²SCAN": 23.3}, "slopes_of_the_formation_energy": {"meV_per_%_of_biaxial_strain": {"(0 0 1)": {"HSE06": -261, "DD-r²SCAN": -272, "r²SCAN": -276}}, "meV_per_%_of_strain_under_uniaxial_stress": {"[1 0 0]": {"HSE06": -103, "DD-r²SCAN": -107, "r²SCAN": -108}, "[1 1 0]": {"HSE06": -82, "DD-r²SCAN": -85, "r²SCAN": -87}, "[0 1 0]": {"HSE06": -81, "DD-r²SCAN": -83, "r²SCAN": -85}}}}, {"charge": 0, "net_spin_μB": 0, "structure_in_HSE06": {"point_group_within_0.1_Å": "m", "in_words": "One Sn has 1 F at 2.03 Å and 4 N at 2.05 to 2.10 Å, and lies on a site of Ga, which in the perfect crystal has 4 neighbours at a mean 1.95 Å. One F lies between the sites, with 2 Ga at 2.00 Å, 1 Sn at 2.03 Å and 3 N at 2.30 to 2.35 Å.", "nearest_atoms_Å": ["F 0.81 0.47 0.40", "Sn -0.81 -0.47 -0.40", "Ga 2.42 -0.44 -0.37", "Ga 0.83 2.32 -0.37", "N -2.49 -1.44 -1.06", "N 0.85 -1.49 -1.11", "N -0.86 1.48 -1.11", "N -0.89 -0.51 1.69", "N 0.80 2.41 1.64", "N 2.48 -0.51 1.64"]}, "Bader_charges_and_volumes_in_HSE06": "Sn +2.18 e and 11.8 Å³; F -0.86 e and 8.1 Å³", "elastic_dipole_eV": {"HSE06": [17.9, 17.3, 16.5, 0.4, 0.7, 0.6], "DD-r²SCAN": [18.6, 17.9, 17.2, 0.4, 0.7, 0.6], "r²SCAN": [18.2, 17.6, 16.9, 0.4, 0.7, 0.6]}, "relaxation_volume_Å3": {"HSE06": 13.9, "DD-r²SCAN": 13.8, "r²SCAN": 14.3}, "slopes_of_the_formation_energy": {"meV_per_%_of_biaxial_strain": {"(0 0 1)": {"HSE06": -273, "DD-r²SCAN": -282, "r²SCAN": -279}}, "meV_per_%_of_strain_under_uniaxial_stress": {"[1 0 0], [1 1 0]": {"HSE06": -97, "DD-r²SCAN": -100, "r²SCAN": -98}, "[0 1 0]": {"HSE06": -84, "DD-r²SCAN": -86, "r²SCAN": -86}}}}], "levels": [{"transition": "(+1/0)", "notes": ["In r²SCAN it lies outside the gap."], "above_the_valence_band_eV": {"HSE06": 0.2, "DD-r²SCAN": 0.44, "r²SCAN": -0.3}, "growth_of_its_distance_from_the_valence_band_meV_per_GPa": {"HSE06": -20, "DD-r²SCAN": -20, "r²SCAN": -21}, "growth_of_its_distance_from_the_conduction_band_meV_per_GPa": {"HSE06": 59, "DD-r²SCAN": 57, "r²SCAN": 56}}], "agreement_of_the_methods": "Each of the defect's volumes and slopes has 3 methods. Of the 12 that aren't close to zero, they agree on every sign, and their range is a median 4% of the largest size. They agree on the order of the charges' volumes.", "series_in_HSE06": {"hydrostatic_pressure": {"volume_change_%": [-1.5, 0.0, 1.5], "pressure_GPa": [3.09, 0.0, -2.88], "band_gap_eV": [3.341, 3.225, 3.11], "charge_+1": {"change_in_formation_energy_meV": [324, 0, -313], "the_same_at_the_conduction_band_meV": [440, 0, -428], "mean_distance_from_F_to_its_1_nearest_Ga_Å": [1.893, 1.896, 1.899], "mean_distance_from_Sn_to_its_4_nearest_N_Å": [2.05, 2.058, 2.067]}, "charge_0": {"change_in_formation_energy_meV": [264, 0, -253], "mean_distance_from_Sn_to_its_1_nearest_F_Å": [2.029, 2.034, 2.04], "mean_distance_from_F_to_its_2_nearest_Ga_Å": [1.999, 2.004, 2.009]}, "(+1/0)_above_the_valence_band_eV": [0.14, 0.201, 0.26]}, "biaxial_strain_on_(0 0 1)": {"strain_%": [-2.0, -1.0, 0.0, 1.0, 2.0], "stress_GPa": [-9.77, -4.71, 0.0, 4.37, 8.4], "volume_change_per_unit_strain": 1.52, "band_gap_eV": [3.321, 3.282, 3.225, 3.094, 2.944], "rise_of_the_valence_top_beyond_its_mean_slope_meV": [15, 4, 0, 62, 137], "charge_+1": {"change_in_formation_energy_meV": [543, 266, 0, -197, -376], "the_same_at_the_conduction_band_meV": [639, 323, 0, -328, -657], "mean_distance_from_F_to_its_1_nearest_Ga_Å": [1.87, 1.883, 1.896, 1.91, 1.924], "mean_distance_from_Sn_to_its_4_nearest_N_Å": [2.041, 2.05, 2.058, 2.067, 2.076]}, "charge_0": {"change_in_formation_energy_meV": [568, 278, 0, -268, -526], "mean_distance_from_Sn_to_its_1_nearest_F_Å": [2.016, 2.025, 2.034, 2.044, 2.054], "mean_distance_from_F_to_its_2_nearest_Ga_Å": [1.978, 1.991, 2.004, 2.017, 2.03]}, "(+1/0)_above_the_valence_band_eV": [0.225, 0.213, 0.201, 0.129, 0.051]}, "uniaxial_stress_along_[1 0 0]_unless_another_is_named": {"strain_%": [-1.0, 0.0, 1.0], "stress_GPa": [-3.15, 0.0, 3.02], "volume_change_per_unit_strain": 0.52, "band_gap_eV": [3.206, 3.225, 3.166], "rise_of_the_valence_top_beyond_its_mean_slope_meV": [39, 0, 36], "charge_+1": {"direction": ["[0 1 0]", null, "[1 0 0]"], "change_in_formation_energy_meV": [119, 0, -68], "the_same_at_the_conduction_band_meV": [100, 0, -127], "mean_distance_from_F_to_its_1_nearest_Ga_Å": [1.89, 1.896, 1.897], "mean_distance_from_Sn_to_its_4_nearest_N_Å": [2.055, 2.058, 2.061]}, "charge_0": {"direction": ["[0 1 0]", null, "[1 0 0]"], "change_in_formation_energy_meV": [86, 0, -96], "mean_distance_from_Sn_to_its_1_nearest_F_Å": [2.035, 2.034, 2.04], "mean_distance_from_F_to_its_2_nearest_Ga_Å": [1.997, 2.004, 2.007]}, "(+1/0)_above_the_valence_band_eV": [0.167, 0.201, 0.173]}}, "run_times": ["HSE06 relaxation and search for lower states of the perfect supercell, in the DFT code (300 atoms): 44 s on one H100.", "HSE06 relaxation and search for lower states, in the DFT code, 2 runs (301 atoms): 49 s each on one H100.", "HSE06 relaxations and searches for lower states under strain of the perfect supercell, in the DFT code, 4 runs (300 atoms): 83 to 145 s each on one H200.", "HSE06 relaxations and searches for lower states under strain, in the DFT code, 2 runs (301 atoms): 329 to 331 s each on one H100.", "DD-r²SCAN relaxation and search for lower states of the perfect supercell, in the DFT code (300 atoms): 58 s on one H200.", "DD-r²SCAN relaxation and search for lower states, in the DFT code, 2 runs (301 atoms): 65 to 66 s each on one H100.", "r²SCAN relaxation and search for lower states of the perfect supercell, in the DFT code (300 atoms): 103 s on 32 vCPUs (AMD EPYC).", "r²SCAN relaxation and search for lower states, in the DFT code, 2 runs (301 atoms): 89 to 182 s each on 32 vCPUs (AMD EPYC)."]}